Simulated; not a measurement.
{"series": "The cleavage of 1T-HfSe2", "what_changes": "the plane", "about": "These values are gathered from the members' own records, and the series may have further members that aren't given here. A pair of members is compared in the methods that have both. The methods disagree on it if two put it in opposite orders, each by more than any stated margin, and it's otherwise too close to tell if one is within that margin. Signs are counted likewise. A percentage is null where the mean size is within the margin. Agreement between methods doesn't show that they're right.", "quantities": [{"quantity": "the lowest relaxed work of separation, in J/m²", "methods_and_checks": ["The work of separation is the energy to part the crystal at a cut, per unit area, and so is the sum of the two new faces' energies. The rigid one moves the two sides apart with no atom relaxed, and the traction is its slope with the opening. r²SCAN+rVV10 relaxed a member in VASP 6.6.1 (a patched build), and any other functional is a single point on its structures, strained to its own lattice but for HSE06 and r²SCAN+rVV10. On the cases calculated so far, the main method missed its check against published measurements, most of them taken from abstracts or at second hand: Griffith's toughness was off by 31% (0.18 MPa√m) at the median of 37 measured planes of brittle crystals, and too low in 25, and the order was right in 92% of the pairs whose measurements differ by over 30%. The plane of lowest toughness was one that is seen to cleave most readily in 36 of 47 crystals. "], "members": [{"member": "(0 0 0 1)", "r2SCAN+rVV10": 0.308, "rev-vdW-DF2": 0.283, "optB88-vdW": 0.332}, {"member": "(1 0 -1 0)", "r2SCAN+rVV10": 1.503, "rev-vdW-DF2": 1.356, "optB88-vdW": 1.371}], "agreement": {"margin": 0.03, "all methods": {"on_each_member's_sign": {"agree": 2, "disagree": 0}, "on_each_pair's_order": {"agree": 1, "disagree": 0}}, "rev-vdW-DF2 against r2SCAN+rVV10": {"on_each_member's_sign": {"agree": 2, "disagree": 0}, "on_each_pair's_order": {"agree": 1, "disagree": 0}, "mean_difference": -0.086, "mean_absolute_difference_as_percent_of_the_mean_size": 9.5, "mean_absolute_difference_in_changes_between_members_as_percent_of_their_mean_size": 10.2}, "optB88-vdW against r2SCAN+rVV10": {"on_each_member's_sign": {"agree": 2, "disagree": 0}, "on_each_pair's_order": {"agree": 1, "disagree": 0}, "mean_difference": -0.054, "mean_absolute_difference_as_percent_of_the_mean_size": 8.6, "mean_absolute_difference_in_changes_between_members_as_percent_of_their_mean_size": 13.1}}}, {"quantity": "the rigid work of separation, in J/m²", "methods_and_checks": ["The work of separation is the energy to part the crystal at a cut, per unit area, and so is the sum of the two new faces' energies. The rigid one moves the two sides apart with no atom relaxed, and the traction is its slope with the opening. r²SCAN+rVV10 relaxed a member in VASP 6.6.1 (a patched build), and any other functional is a single point on its structures, strained to its own lattice but for HSE06 and r²SCAN+rVV10. On the cases calculated so far, the main method missed its check against published measurements, most of them taken from abstracts or at second hand: Griffith's toughness was off by 31% (0.18 MPa√m) at the median of 37 measured planes of brittle crystals, and too low in 25, and the order was right in 92% of the pairs whose measurements differ by over 30%. The plane of lowest toughness was one that is seen to cleave most readily in 36 of 47 crystals. "], "members": [{"member": "(0 0 0 1)", "r2SCAN+rVV10": 0.308, "rev-vdW-DF2": 0.283, "optB88-vdW": 0.332}, {"member": "(1 0 -1 0)", "r2SCAN+rVV10": 2.07, "rev-vdW-DF2": 1.865, "optB88-vdW": 1.9}], "agreement": {"margin": 0.03, "all methods": {"on_each_member's_sign": {"agree": 2, "disagree": 0}, "on_each_pair's_order": {"agree": 1, "disagree": 0}}, "rev-vdW-DF2 against r2SCAN+rVV10": {"on_each_member's_sign": {"agree": 2, "disagree": 0}, "on_each_pair's_order": {"agree": 1, "disagree": 0}, "mean_difference": -0.115, "mean_absolute_difference_as_percent_of_the_mean_size": 9.7, "mean_absolute_difference_in_changes_between_members_as_percent_of_their_mean_size": 10.2}, "optB88-vdW against r2SCAN+rVV10": {"on_each_member's_sign": {"agree": 2, "disagree": 0}, "on_each_pair's_order": {"agree": 1, "disagree": 0}, "mean_difference": -0.073, "mean_absolute_difference_as_percent_of_the_mean_size": 8.2, "mean_absolute_difference_in_changes_between_members_as_percent_of_their_mean_size": 11.0}}}, {"quantity": "the peak of the rigid traction, in GPa", "methods_and_checks": ["The work of separation is the energy to part the crystal at a cut, per unit area, and so is the sum of the two new faces' energies. The rigid one moves the two sides apart with no atom relaxed, and the traction is its slope with the opening. r²SCAN+rVV10 relaxed a member in VASP 6.6.1 (a patched build), and any other functional is a single point on its structures, strained to its own lattice but for HSE06 and r²SCAN+rVV10. On the cases calculated so far, the main method missed its check against published measurements, most of them taken from abstracts or at second hand: Griffith's toughness was off by 31% (0.18 MPa√m) at the median of 37 measured planes of brittle crystals, and too low in 25, and the order was right in 92% of the pairs whose measurements differ by over 30%. The plane of lowest toughness was one that is seen to cleave most readily in 36 of 47 crystals. "], "members": [{"member": "(0 0 0 1)", "r2SCAN+rVV10": 1.46, "rev-vdW-DF2": 1.34, "optB88-vdW": 1.45}, {"member": "(1 0 -1 0)", "r2SCAN+rVV10": 13.8, "rev-vdW-DF2": 12.7, "optB88-vdW": 12.4}], "agreement": {"margin": 0.3, "all methods": {"on_each_member's_sign": {"agree": 2, "disagree": 0}, "on_each_pair's_order": {"agree": 1, "disagree": 0}}, "rev-vdW-DF2 against r2SCAN+rVV10": {"on_each_member's_sign": {"agree": 2, "disagree": 0}, "on_each_pair's_order": {"agree": 1, "disagree": 0}, "mean_difference": -0.61, "mean_absolute_difference_as_percent_of_the_mean_size": 8.0, "mean_absolute_difference_in_changes_between_members_as_percent_of_their_mean_size": 7.9}, "optB88-vdW against r2SCAN+rVV10": {"on_each_member's_sign": {"agree": 2, "disagree": 0}, "on_each_pair's_order": {"agree": 1, "disagree": 0}, "mean_difference": -0.705, "mean_absolute_difference_as_percent_of_the_mean_size": 9.2, "mean_absolute_difference_in_changes_between_members_as_percent_of_their_mean_size": 11.3}}}, {"quantity": "Griffith's toughness at its least, in MPa√m", "methods_and_checks": ["The work of separation is the energy to part the crystal at a cut, per unit area, and so is the sum of the two new faces' energies. The rigid one moves the two sides apart with no atom relaxed, and the traction is its slope with the opening. r²SCAN+rVV10 relaxed a member in VASP 6.6.1 (a patched build), and any other functional is a single point on its structures, strained to its own lattice but for HSE06 and r²SCAN+rVV10. On the cases calculated so far, the main method missed its check against published measurements, most of them taken from abstracts or at second hand: Griffith's toughness was off by 31% (0.18 MPa√m) at the median of 37 measured planes of brittle crystals, and too low in 25, and the order was right in 92% of the pairs whose measurements differ by over 30%. The plane of lowest toughness was one that is seen to cleave most readily in 36 of 47 crystals. "], "members": [{"member": "(0 0 0 1)", "r2SCAN+rVV10": 0.104}, {"member": "(1 0 -1 0)", "r2SCAN+rVV10": 0.313}]}]}